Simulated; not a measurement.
{"material": "R-3 Y₆WO₁₂(10-11) on C2/m AlNbO₄(110)", "family": "junctions of semiconductors and insulators", "design": {"substrate": "AlNbO4", "film": "Y6WO12", "fit": 1}, "method": "One abrupt interface between two stoichiometric slabs in vacuum, at 0 K, with the film strained to the substrate. Indices are on the axes of each space group's standard setting. Each crystal was relaxed beforehand in r²SCAN+rVV10 in VASP. The learned potential PET-MAD ranked its faces and endings, and with D3 chose the arrangement, and but for magnetic metals and some other magnets set the film's thinning and inner displacements and each slab's far face, which DFT holds as they are. r²SCAN+rVV10 in our DFT code (PAW, 480 eV, dipole correction) relaxed up to 6 Å on each side of the interface, and the same atoms of each slab alone, for up to three pairs of endings. The values are those of the pair with the highest work of separation less the cost of its two cuts, which is the potential's less what the bare slabs gain in DFT. Band edges are those of the unstrained bulk crystals in HSE06, plus any spin–orbit shift from r²SCAN in VASP, lined up by the atoms' potentials in each slab's middle, and followed to the interface along any field there.", "check_against_measurements": {"summary": "The valence offsets were compared with published measurements on 103 pairs, whatever face was measured, and the conduction offsets on 40, many of them derived from measured gaps. They were 0.91 and 0.93 eV off (root mean square). Half of the valence offsets were within 0.38 eV, but 19 missed by over 1 eV, and the worst by 3.9 eV. Sorted afterwards, those with a face that is said to be made neutral by a partly filled plane, or with a warning of a field, did no better than predicting no change, and those with a gap of over 6 eV were about 1.2 eV off. The work and the dipole are unchecked. About a fifth of the library was added after this comparison: most of its magnets, ordered alloys and semimetals, every crystal of over 24 atoms, and those with Pr, Nd or a noble gas.", "properties": {"valence offset": {"bar": "missed, with a mean error in a change of 0.92 eV, against a bar of 0.35 and 1.76 for predicting no change", "least_change_taken_as_resolved": "0.95 eV"}, "conduction offset": {"bar": "missed, with a mean error in a change of 0.70 eV, against a bar of 0.35 and 1.42 for predicting no change", "least_change_taken_as_resolved": "0.95 eV"}}}, "known_limit": "Our DFT code often warns that a k-mesh, which is shifted off Γ, lacks the crystal's symmetry. For 107 bulk crystals with that warning, the HSE06 gaps were within 0.1 eV of VASP's. Its effect on the slabs is untested.", "warnings": ["Nothing tests how far the two crystals would react in time, or whether this interface could be grown. Other faces, endings or oxygen contents can give very different values."], "caution": "Some of these results are doubtful; see the notes after them.", "substrate": {"formula": "AlNbO4", "space_group": "C2/m", "lattice_lengths_A": [12.107, 3.755, 6.469], "face": "(110)", "cells_in_the_ending": 1, "outer_planes_before_relaxing": "O, AlO at 0.4 Å, NbO₂ at 0.9 Å, NbO₂ at 1.6 Å", "on_the_relaxed_bare_face": "each element's outermost atom lies at a depth of 0.0 Å for O, 0.6 Å for Al and 0.9 Å for Nb", "hse06_gap_eV": 5.12, "r2scan_rvv10_gap_without_spin_orbit_coupling_eV": 4.04, "spin_orbit_coupling_included": true, "bare_ionisation_energy_eV": 8.38, "bare_electron_affinity_eV": 3.27}, "film": {"formula": "Y6WO12", "space_group": "R-3", "lattice_lengths_A": [9.737, 9.737, 9.293], "face": "(10-11)", "cells_in_the_ending": 1, "outer_planes_before_relaxing": "YO₂, YO at 0.8 Å, YO at 1.7 Å, O₂ at 2.4 Å", "on_the_relaxed_bare_face": "each element's outermost atom lies at a depth of 0.0 Å for O, 0.3 Å for Y and 2.6 Å for W", "note": "The lattice lengths are the unstrained crystal's, and the bare levels the strained film's.", "hse06_gap_eV": 4.42, "r2scan_rvv10_gap_without_spin_orbit_coupling_eV": 3.46, "spin_orbit_coupling_included": true, "bare_ionisation_energy_eV": 6.7, "bare_electron_affinity_eV": 2.29}, "fit": "2 cells of Y₆WO₁₂(10-11) on 2 of AlNbO₄(110), with [01-1-1] along [1-10], in 78.4 Å² and 258 atoms; the film is strained by +0.8% and −4.5% in the plane and +1.7% along its normal", "values": {"valence_offset_eV": 0.45, "conduction_offset_eV": -0.25, "work_of_separation_J_per_m2": 1.81, "shortest_distance_across_A": 1.86, "interface_dipole_eV": -1.23, "alignment": "straddling (type I), with the lower conduction edge in Y₆WO₁₂ and the higher valence edge in Y₆WO₁₂"}, "standard_errors": {}, "definitions": {"valence_offset_eV": "The film's valence edge less the substrate's.", "conduction_offset_eV": "The film's conduction edge less the substrate's.", "work_of_separation_J_per_m2": "The energy to part the interface into two relaxed slabs, with the film still strained.", "shortest_distance_across_A": "The shortest distance between an atom of the substrate and one of the film.", "interface_dipole_eV": "How far joining raises the film's levels against the substrate's, from where a common vacuum level puts them."}, "search": ["the learned potential PET-MAD, with D3's dispersion, relaxed 48 placings of 3 pairs of endings, and has a work of separation of 1.85 J/m² for this one", "AlNbO₄ ends, before relaxing and in one cell of its face, in O, AlO at 0.4 Å, NbO₂ at 0.9 Å, NbO₂ at 1.6 Å", "Y₆WO₁₂ ends, before relaxing and in one cell of its face, in YO₂, YO at 0.8 Å, YO at 1.7 Å, O₂ at 2.4 Å"], "other_endings": ["in the same DFT with Y₆WO₁₂ ending in YO, O₂ at 0.8 Å, WO at 1.2 Å, O at 1.6 Å, which ranks 0.10 J/m² behind: valence offset −0.23 eV, conduction offset −0.93 eV, dipole −1.50 eV and work of separation 1.94 J/m², with a bare ionisation energy of 7.11 eV for Y₆WO₁₂ and O–Nb nearest across (its joined cell's furthest atom, of O, moved 2.28 Å; less sure, for a rearranged joined cell and the start of a reaction or of mixing)", "in the same DFT with Y₆WO₁₂ ending in YO, YO₂ at 0.7 Å, YO₂ at 1.8 Å, YO at 2.5 Å, which ranks 0.11 J/m² behind: valence offset +0.64 eV, conduction offset −0.06 eV, dipole −2.60 eV and work of separation 1.92 J/m², with a bare ionisation energy of 5.14 eV for Y₆WO₁₂ and O–Al nearest across (its joined cell's furthest atom, of O, moved 1.50 Å; less sure, for a rearranged joined cell)"], "bonding": "shortest distance across 1.86 Å (O–Al, the film's atom first); contacts within 1.17 times their covalent radii and 0.7 Å of both atoms' shortest: O–Al 1.3 per nm² at 1.86 Å, O–Nb 2.6 per nm² at 1.91–1.97 Å, Y–O 8.9 per nm² at 2.24–2.80 Å", "structure": {"cell_A": [[6.338, 0.0, 0.0], [-2.554, 12.373, 0.0], [0.0, 0.0, 53.76]], "symbols": "O O Al O Nb O O Nb O Al O O O O Al O Nb O O Nb O Al O O O O Al O Nb O O Nb O Al O O O O Al O Nb O O Nb O Al O O O O Al O Nb O O Nb O Al O O O O Al O Nb O O Nb O Al O O O O Al O Nb O O Nb O Al O O O O Al O Nb O O Nb O Al O O O O Al O Nb O O Nb O Al O O O O Al O Nb O O Nb O Al O O O O Al O Nb O O Nb O Al O O O O Al O Nb O O Nb O Al O O O O Y Y O O Y O O W O O Y O O Y Y O O O O Y Y O O Y O O W O O Y O O Y Y O O O O Y Y O O Y O O W O O Y O O Y Y O O O O Y Y O O Y O O W O O Y O O Y Y O O O O Y Y O O Y O O W O O Y O O Y Y O O O O Y Y O O Y O O W O O Y O O Y Y O O", "substrate_atoms": 144, "positions_from_the_learned_potential_A": [[-0.45, 12.35, 7.15], [3.84, 2.09, 7.51], [3.8, 0.16, 7.79], [-0.45, 4.48, 7.62], [5.62, 2.74, 8.07], [5.61, 0.46, 7.91], [1.05, 2.18, 8.52], [2.88, 6.1, 8.6], [2.7, 4.31, 8.86], [2.75, 2.52, 9.09], [3.0, 0.59, 9.39], [4.81, 2.82, 9.72], [0.85, 0.34, 10.65], [2.63, 2.53, 11.0], [2.7, 0.57, 11.25], [4.78, 4.95, 11.5], [4.64, 3.18, 11.64], [4.46, 0.88, 11.78], [-0.02, 2.6, 12.16], [6.16, 0.3, 12.33], [1.58, 4.71, 12.46], [1.72, 2.89, 12.68], [1.84, 0.94, 12.9], [3.57, 3.11, 13.23], [6.1, 0.69, 14.25], [1.5, 2.86, 14.59], [1.61, 0.91, 14.81], [3.65, 5.29, 15.02], [3.52, 3.5, 15.15], [3.36, 1.21, 15.32], [5.21, 2.94, 15.73], [5.05, 0.64, 15.9], [0.46, 5.05, 16.03], [0.61, 3.23, 16.25], [0.72, 1.28, 16.47], [2.46, 3.45, 16.8], [4.99, 1.03, 17.82], [0.39, 3.2, 18.16], [0.5, 1.25, 18.38], [2.54, 5.63, 18.59], [2.41, 3.84, 18.72], [2.25, 1.55, 18.89], [4.09, 3.28, 19.3], [3.93, 0.98, 19.47], [-0.65, 5.39, 19.6], [-0.5, 3.57, 19.82], [5.95, 1.62, 20.04], [1.35, 3.79, 20.37], [3.88, 1.37, 21.39], [-0.72, 3.54, 21.73], [5.73, 1.59, 21.95], [1.43, 5.97, 22.16], [1.29, 4.18, 22.29], [1.13, 1.89, 22.48], [2.97, 3.6, 22.92], [2.81, 1.33, 23.06], [4.56, 5.7, 23.13], [4.73, 3.92, 23.41], [4.84, 1.95, 23.65], [0.26, 4.13, 23.97], [2.72, 1.59, 25.03], [4.57, 3.91, 25.33], [4.68, 1.92, 25.53], [4.76, 0.13, 26.03], [0.27, 4.54, 25.91], [0.11, 2.21, 26.11], [1.97, 3.92, 26.59], [1.81, 1.78, 26.77], [3.49, 6.17, 26.99], [3.8, 4.22, 27.05], [3.84, 2.27, 27.14], [-0.7, 4.51, 27.52], [3.99, 6.16, 7.15], [-0.61, 8.27, 7.51], [-0.65, 6.35, 7.79], [1.45, 10.67, 7.62], [1.17, 8.93, 8.07], [1.16, 6.65, 7.91], [2.94, 8.36, 8.52], [-1.56, 12.29, 8.6], [-1.75, 10.49, 8.86], [-1.69, 8.71, 9.09], [4.89, 6.77, 9.39], [0.36, 9.0, 9.72], [2.74, 6.52, 10.65], [4.52, 8.71, 11.0], [4.6, 6.76, 11.25], [0.34, 11.14, 11.5], [0.19, 9.36, 11.64], [0.02, 7.07, 11.78], [1.87, 8.79, 12.16], [1.71, 6.49, 12.33], [3.47, 10.89, 12.46], [3.62, 9.08, 12.68], [3.73, 7.13, 12.9], [-0.87, 9.3, 13.23], [1.66, 6.88, 14.25], [3.4, 9.05, 14.59], [3.51, 7.1, 14.81], [-0.79, 11.47, 15.02], [-0.93, 9.69, 15.15], [-1.09, 7.39, 15.32], [0.76, 9.13, 15.73], [0.6, 6.83, 15.9], [2.36, 11.23, 16.03], [2.5, 9.42, 16.25], [2.62, 7.47, 16.47], [-1.99, 9.64, 16.8], [0.55, 7.22, 17.82], [2.28, 9.39, 18.16], [2.39, 7.44, 18.38], [-1.9, 11.81, 18.59], [-2.04, 10.03, 18.72], [4.14, 7.73, 18.89], [-0.35, 9.47, 19.3], [-0.51, 7.17, 19.47], [1.24, 11.57, 19.6], [1.39, 9.76, 19.82], [1.5, 7.81, 20.04], [3.24, 9.98, 20.37], [-0.57, 7.56, 21.39], [1.17, 9.73, 21.73], [1.28, 7.78, 21.95], [3.32, 12.15, 22.16], [3.19, 10.37, 22.29], [3.01, 8.09, 22.48], [-1.47, 9.8, 22.84], [4.69, 7.49, 23.05], [0.08, 11.93, 23.09], [0.26, 10.11, 23.3], [0.38, 8.14, 23.58], [2.1, 10.46, 23.92], [4.64, 7.81, 24.94], [0.02, 10.11, 25.13], [0.16, 8.1, 25.44], [0.45, 6.32, 25.79], [2.02, 10.66, 25.86], [1.96, 8.5, 25.81], [3.77, 10.21, 26.4], [3.6, 8.03, 26.75], [-0.98, 12.23, 27.12], [-0.79, 10.42, 26.68], [-0.83, 8.6, 27.08], [0.9, 10.6, 27.4], [3.33, 9.75, 46.61], [3.21, 0.61, 46.6], [1.86, 11.14, 46.34], [-1.11, 12.32, 45.71], [-0.19, 10.28, 45.83], [5.7, 0.25, 45.37], [2.98, 8.19, 45.2], [0.56, 8.02, 44.44], [1.75, 10.39, 44.17], [-0.07, 9.73, 44.02], [-1.88, 9.33, 43.8], [-0.76, 11.61, 43.61], [3.22, 11.71, 43.13], [4.34, 1.0, 43.02], [0.18, 9.34, 42.15], [2.39, 0.91, 42.08], [4.16, 8.58, 41.59], [0.29, 0.59, 41.45], [3.06, 10.5, 41.35], [2.26, 8.16, 40.43], [-0.03, 11.88, 40.32], [1.16, 10.08, 40.19], [-2.11, 11.54, 39.72], [-1.2, 9.29, 39.57], [2.26, 11.51, 38.84], [3.31, 0.79, 38.61], [0.93, 0.83, 38.17], [0.87, 9.29, 37.94], [-0.96, 8.78, 37.71], [3.55, 8.27, 37.5], [-1.57, 10.55, 37.25], [2.39, 10.58, 36.81], [0.88, 12.24, 36.59], [-0.72, 8.27, 35.86], [-1.09, 12.21, 35.7], [4.54, 1.3, 35.24], [3.18, 11.87, 35.1], [2.17, 9.4, 35.0], [2.64, 0.88, 34.08], [-0.91, 10.78, 33.95], [0.29, 8.97, 33.8], [3.35, 10.42, 33.34], [4.35, 8.2, 33.27], [1.4, 10.4, 32.36], [-0.11, 12.02, 32.27], [3.82, 12.19, 31.76], [0.07, 8.26, 31.43], [5.61, 1.57, 31.5], [3.8, 1.15, 31.38], [3.95, 9.49, 31.05], [1.75, 9.69, 30.19], [0.17, 11.39, 30.01], [5.66, 1.43, 29.6], [-1.74, 12.16, 29.38], [3.98, 0.26, 28.48], [2.83, 11.16, 29.06], [2.67, 8.37, 28.39], [4.6, 3.56, 46.61], [1.93, 6.8, 46.6], [3.14, 4.95, 46.34], [0.17, 6.13, 45.71], [1.08, 4.09, 45.83], [4.42, 6.44, 45.37], [4.25, 2.0, 45.2], [1.84, 1.83, 44.44], [3.03, 4.2, 44.17], [1.21, 3.54, 44.02], [-0.6, 3.14, 43.8], [0.51, 5.43, 43.61], [4.5, 5.52, 43.13], [3.06, 7.18, 43.02], [1.46, 3.15, 42.15], [1.11, 7.1, 42.08], [5.43, 2.4, 41.59], [-0.99, 6.78, 41.45], [4.34, 4.31, 41.35], [3.53, 1.98, 40.43], [1.24, 5.69, 40.32], [2.44, 3.89, 40.19], [-0.83, 5.36, 39.72], [0.08, 3.11, 39.57], [3.53, 5.33, 38.84], [2.03, 6.98, 38.61], [-0.34, 7.02, 38.17], [2.15, 3.1, 37.94], [0.32, 2.6, 37.71], [4.82, 2.08, 37.5], [-0.29, 4.36, 37.25], [3.67, 4.39, 36.81], [2.16, 6.05, 36.59], [0.56, 2.08, 35.86], [0.19, 6.02, 35.7], [3.26, 7.49, 35.24], [4.45, 5.68, 35.1], [3.44, 3.21, 35.0], [1.36, 7.06, 34.08], [0.37, 4.6, 34.01], [1.54, 2.8, 33.86], [4.61, 4.29, 33.37], [5.53, 2.05, 33.34], [2.62, 4.2, 32.45], [1.19, 5.89, 32.3], [-1.1, 5.97, 31.95], [1.14, 2.05, 31.61], [4.6, 7.79, 31.37], [2.71, 7.19, 31.2], [4.99, 3.4, 31.19], [2.68, 3.13, 30.5], [1.23, 4.97, 30.18], [4.74, 6.99, 29.64], [-0.83, 4.91, 29.72], [2.59, 6.32, 29.14], [3.51, 4.36, 28.89], [1.97, 1.74, 28.73]], "relaxed_positions_A": [[-0.45, 12.35, 7.15], [3.84, 2.09, 7.51], [3.8, 0.16, 7.79], [-0.45, 4.48, 7.62], [5.62, 2.74, 8.07], [5.61, 0.46, 7.91], [1.05, 2.18, 8.52], [2.88, 6.1, 8.6], [2.7, 4.31, 8.86], [2.75, 2.52, 9.09], [3.0, 0.59, 9.39], [4.81, 2.82, 9.72], [0.85, 0.34, 10.65], [2.63, 2.53, 11.0], [2.7, 0.57, 11.25], [4.78, 4.95, 11.5], [4.64, 3.18, 11.64], [4.46, 0.88, 11.78], [-0.02, 2.6, 12.16], [6.16, 0.3, 12.33], [1.58, 4.71, 12.46], [1.72, 2.89, 12.68], [1.84, 0.94, 12.9], [3.57, 3.11, 13.23], [6.1, 0.69, 14.25], [1.5, 2.86, 14.59], [1.61, 0.91, 14.81], [3.65, 5.29, 15.02], [3.52, 3.5, 15.15], [3.36, 1.21, 15.32], [5.21, 2.94, 15.73], [5.05, 0.64, 15.9], [0.46, 5.05, 16.03], [0.61, 3.23, 16.25], [0.72, 1.28, 16.47], [2.46, 3.45, 16.8], [4.99, 1.03, 17.82], [0.39, 3.2, 18.16], [0.5, 1.25, 18.38], [2.54, 5.63, 18.59], [2.41, 3.84, 18.72], [2.25, 1.55, 18.89], [4.09, 3.28, 19.3], [3.93, 0.98, 19.47], [-0.65, 5.39, 19.6], [-0.5, 3.57, 19.82], [5.95, 1.62, 20.04], [1.35, 3.79, 20.37], [3.88, 1.37, 21.39], [-0.72, 3.54, 21.73], [5.73, 1.59, 21.95], [1.43, 5.97, 22.16], [1.29, 4.18, 22.29], [1.13, 1.9, 22.48], [2.98, 3.6, 22.93], [2.81, 1.34, 23.06], [4.57, 5.71, 23.13], [4.74, 3.93, 23.41], [4.84, 1.95, 23.65], [0.26, 4.13, 23.96], [2.73, 1.58, 25.04], [4.57, 3.91, 25.34], [4.69, 1.91, 25.53], [4.77, 0.12, 26.02], [0.26, 4.52, 25.91], [0.12, 2.22, 26.11], [1.97, 3.92, 26.6], [1.82, 1.79, 26.78], [3.5, 6.16, 26.98], [3.81, 4.22, 27.06], [3.84, 2.26, 27.14], [-0.71, 4.51, 27.53], [3.99, 6.16, 7.15], [-0.61, 8.27, 7.51], [-0.65, 6.35, 7.79], [1.45, 10.67, 7.62], [1.17, 8.93, 8.07], [1.16, 6.65, 7.91], [2.94, 8.36, 8.52], [-1.56, 12.29, 8.6], [-1.75, 10.49, 8.86], [-1.69, 8.71, 9.09], [4.89, 6.77, 9.39], [0.36, 9.0, 9.72], [2.74, 6.52, 10.65], [4.52, 8.71, 11.0], [4.6, 6.76, 11.25], [0.34, 11.14, 11.5], [0.19, 9.36, 11.64], [0.02, 7.07, 11.78], [1.87, 8.79, 12.16], [1.71, 6.49, 12.33], [3.47, 10.89, 12.46], [3.62, 9.08, 12.68], [3.73, 7.13, 12.9], [-0.87, 9.3, 13.23], [1.66, 6.88, 14.25], [3.4, 9.05, 14.59], [3.51, 7.1, 14.81], [-0.79, 11.47, 15.02], [-0.93, 9.69, 15.15], [-1.09, 7.39, 15.32], [0.76, 9.13, 15.73], [0.6, 6.83, 15.9], [2.36, 11.23, 16.03], [2.5, 9.42, 16.25], [2.62, 7.47, 16.47], [-1.99, 9.64, 16.8], [0.55, 7.22, 17.82], [2.28, 9.39, 18.16], [2.39, 7.44, 18.38], [-1.9, 11.81, 18.59], [-2.04, 10.03, 18.72], [4.14, 7.73, 18.89], [-0.35, 9.47, 19.3], [-0.51, 7.17, 19.47], [1.24, 11.57, 19.6], [1.39, 9.76, 19.82], [1.5, 7.81, 20.04], [3.24, 9.98, 20.37], [-0.57, 7.56, 21.39], [1.17, 9.73, 21.73], [1.28, 7.78, 21.95], [3.32, 12.15, 22.16], [3.19, 10.37, 22.29], [3.01, 8.1, 22.48], [-1.47, 9.8, 22.84], [4.69, 7.5, 23.06], [0.09, 11.93, 23.1], [0.27, 10.12, 23.31], [0.38, 8.14, 23.58], [2.11, 10.46, 23.92], [4.65, 7.82, 24.94], [0.03, 10.11, 25.14], [0.17, 8.09, 25.45], [0.44, 6.31, 25.78], [2.03, 10.65, 25.87], [1.97, 8.5, 25.82], [3.78, 10.2, 26.42], [3.61, 8.03, 26.76], [-0.97, 12.23, 27.11], [-0.78, 10.42, 26.68], [-0.81, 8.59, 27.09], [0.9, 10.6, 27.41], [3.32, 9.75, 46.61], [3.21, 0.62, 46.6], [1.86, 11.14, 46.34], [-1.11, 12.32, 45.71], [-0.2, 10.28, 45.83], [5.69, 0.26, 45.37], [2.97, 8.19, 45.2], [0.56, 8.02, 44.44], [1.75, 10.39, 44.17], [-0.07, 9.73, 44.02], [-1.88, 9.33, 43.8], [-0.77, 11.62, 43.61], [3.22, 11.71, 43.13], [4.34, 1.0, 43.02], [0.18, 9.34, 42.16], [2.38, 0.92, 42.08], [4.15, 8.59, 41.59], [0.29, 0.6, 41.45], [3.06, 10.5, 41.35], [2.25, 8.17, 40.43], [-0.04, 11.89, 40.33], [1.16, 10.08, 40.19], [-2.11, 11.55, 39.72], [-1.2, 9.3, 39.57], [2.25, 11.52, 38.84], [3.3, 0.8, 38.62], [0.93, 0.83, 38.18], [0.87, 9.3, 37.94], [-0.96, 8.79, 37.72], [3.54, 8.27, 37.5], [-1.57, 10.55, 37.25], [2.39, 10.58, 36.81], [0.88, 12.24, 36.59], [-0.72, 8.27, 35.86], [-1.09, 12.21, 35.71], [4.53, 1.3, 35.24], [3.17, 11.87, 35.11], [2.16, 9.4, 35.0], [2.63, 0.88, 34.08], [-0.92, 10.78, 33.95], [0.28, 8.97, 33.8], [3.34, 10.42, 33.35], [4.34, 8.2, 33.27], [1.4, 10.4, 32.36], [-0.12, 12.02, 32.27], [3.81, 12.19, 31.75], [0.06, 8.27, 31.43], [5.61, 1.58, 31.49], [3.8, 1.13, 31.36], [3.96, 9.5, 31.05], [1.74, 9.68, 30.21], [0.16, 11.37, 30.01], [5.68, 1.43, 29.6], [-1.75, 12.15, 29.37], [3.97, 0.26, 28.51], [2.81, 11.15, 29.08], [2.67, 8.37, 28.39], [4.6, 3.57, 46.61], [1.93, 6.8, 46.6], [3.13, 4.96, 46.34], [0.16, 6.14, 45.71], [1.08, 4.1, 45.83], [4.42, 6.44, 45.37], [4.25, 2.01, 45.2], [1.84, 1.83, 44.44], [3.02, 4.2, 44.17], [1.21, 3.55, 44.02], [-0.6, 3.15, 43.8], [0.51, 5.43, 43.61], [4.5, 5.52, 43.13], [3.06, 7.19, 43.02], [1.46, 3.15, 42.16], [1.11, 7.1, 42.08], [5.43, 2.4, 41.59], [-0.99, 6.78, 41.45], [4.34, 4.32, 41.35], [3.53, 1.98, 40.43], [1.24, 5.7, 40.33], [2.43, 3.89, 40.19], [-0.84, 5.36, 39.72], [0.07, 3.11, 39.57], [3.53, 5.33, 38.84], [2.03, 6.98, 38.62], [-0.35, 7.02, 38.18], [2.15, 3.11, 37.94], [0.31, 2.6, 37.72], [4.82, 2.09, 37.5], [-0.3, 4.36, 37.25], [3.66, 4.4, 36.81], [2.16, 6.05, 36.59], [0.55, 2.09, 35.86], [0.19, 6.03, 35.71], [3.26, 7.49, 35.24], [4.45, 5.69, 35.11], [3.44, 3.22, 35.0], [1.36, 7.07, 34.08], [0.37, 4.6, 34.01], [1.54, 2.8, 33.86], [4.61, 4.3, 33.38], [5.52, 2.05, 33.34], [2.62, 4.21, 32.44], [1.18, 5.89, 32.3], [-1.11, 5.98, 31.95], [1.14, 2.05, 31.62], [4.59, 7.79, 31.37], [2.69, 7.21, 31.19], [5.0, 3.4, 31.19], [2.68, 3.13, 30.5], [1.23, 4.97, 30.18], [4.73, 6.99, 29.64], [-0.83, 4.92, 29.72], [2.58, 6.33, 29.13], [3.51, 4.37, 28.89], [1.97, 1.74, 28.74]], "largest_force_eV_per_A": 0.015}, "notes_on_the_results": {"warnings": ["The joined cell has rearranged, moving an atom of O in Y₆WO₁₂ by 1.4 Å, and another search could end elsewhere."]}, "run_times": ["structure search with the learned potential PET-MAD and D3 (258 atoms): 826 s on 16 vCPUs (Intel Xeon).", "r²SCAN+rVV10 potentials and edges of a bulk crystal in our DFT code, 2 runs (12 to 19 atoms): 6 s each on 16 vCPUs (AMD EPYC, Intel Xeon).", "HSE06 band edges of a bulk crystal in our DFT code (12 atoms): 10 s on 16 vCPUs (AMD EPYC).", "HSE06 band edges of a bulk crystal in our DFT code (19 atoms): 8 s on 60 vCPUs (AMD EPYC).", "r²SCAN+rVV10 relaxation of a slab in our DFT code, 7 runs (114 to 258 atoms): 149 to 1,519 s each on 16 vCPUs (AMD EPYC).", "r²SCAN+rVV10 single point of a slab in our DFT code, 7 runs (114 to 258 atoms): 61 to 433 s each on 16 vCPUs (AMD EPYC)."]}